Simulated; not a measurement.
{"formula": "TaNb12Bi3", "space_group": "Pmmm", "property": "orbital make-up of the electronic states", "method": {"name": "r²SCAN, with Löwdin's projections of the states", "program": "our DFT code", "known_error": "In our tests on 61 crystals, our DFT code and VASP agreed within 0.05 eV on a centre and 1 point on a share nine times in ten, but another choice of orbitals often changes a share by 10 to 60% of itself, and typically moves a centre by 0.1 eV, or by 0.3 for an early metal's d and 0.7 for a metal's p."}, "notes": ["Our DFT code projects the states on free atoms' orbitals, made orthogonal by Löwdin's method, and our own script averages over energy, so counts and shares are approximate.", "A shell's centre is the mean energy of the middle 80% of its filled states, over all its element's atoms, and its marks are the means around their 10% and 90% points. Its count includes its share of the bonds, so a formally empty shell has one too.", "Energies are from the Fermi level, and states are counted down to −17 eV. A shell may have gaps between its marks, so its centre is a mean and needn't be a level. Weight in a distant band can pull a mark far out, and the centre too.", "Densities of states are of both spins, and are converged to about 5%, except beside narrow peaks and in dips. Those at the Fermi level are averaged over about 0.1 eV, so beside a steep edge they take in its tail.", "The rest of the states lies in shells that aren't named, such as most elements' outer s, or in no orbital, as between the atoms. Most metals' empty p shells aren't projected on, so their neighbours' counts and shares take in part of that weight.", "These states are calculated without spin–orbit coupling, which would split Bi 6p and Ta 5d."], "structure": {"cell": {"a": 5.339, "b": 5.343, "c": 10.671}, "sites": [["Ta", "1a", 0, 0, 0], ["Nb", "2k", 0.2408, 0.5, 0], ["Nb", "2l", 0.2513, 0.5, 0.5], ["Nb", "2s", 0.5, 0, 0.1189], ["Nb", "2s", 0.5, 0, 0.3739], ["Nb", "4u", 0, 0.2433, 0.2444], ["Bi", "1c", 0, 0, 0.5], ["Bi", "2t", 0.5, 0.5, 0.2488]], "relaxed_in": "r²SCAN", "starting_structure": "a guess, made by putting other elements into another crystal's structure, and relaxing or resizing it with learned potentials"}, "values": {"filled_shells": {"Ta 5d": {"electrons_per_atom": 3.8, "centre_eV": -1.9, "lower_mark_eV": -3.2, "upper_mark_eV": -0.6}, "Nb 4d": {"electrons_per_atom": 4.3, "centre_eV": -1.89, "lower_mark_eV": -4.3, "upper_mark_eV": -0.4}, "Bi 6s": {"electrons_per_atom": 1.5, "centre_eV": -12.19, "lower_mark_eV": -12.5, "upper_mark_eV": -9.7}, "Bi 6p": {"electrons_per_atom": 3.3, "centre_eV": -4.18, "lower_mark_eV": -5.5, "upper_mark_eV": -1.7}}, "states_at_the_fermi_level_per_eV_per_atom": 0.55, "mean_states_per_eV_per_atom_in_ranges_from_the_fermi_level": {"−1.5 to 0 eV": 1.08, "−0.3 to 0 eV": 0.84, "0 to 0.3 eV": 0.49, "0 to 1.5 eV": 0.59}, "shares_at_the_fermi_level_percent": {"Nb 4d": 84, "Ta 5d": 5, "Bi 6p": 2, "the rest": 9}, "states_at_the_fermi_level_per_eV_per_atom_of_its_element": {"Ta 5d": 0.43, "Nb 4d": 0.61, "Bi 6s": 0.011, "Bi 6p": 0.07}}, "ground_state": {"method": "r²SCAN", "program": "our DFT code", "energy_above_hull_meV_per_atom": 0, "magnetic_order": "none"}, "notes_on_the_results": {"notes": ["Within 1.5 eV of the Fermi level the density of states, per eV and atom and averaged over about 0.1 eV, is highest (1.31) at −0.85 eV. Within 1.5 eV of the Fermi level it is lowest (0.48) at +0.05 eV."]}, "run_times": {"this_property": ["Our DFT code, r²SCAN single point with density of states (16 atoms, 196 k-points, 864-point k-mesh for the density of states): 62 s on 16 vCPUs (AMD EPYC)."]}}